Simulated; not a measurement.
{"formula": "CaLaRh2Al", "space_group": "Imm2", "property": "plasma frequency and Fermi velocity", "method": {"name": "r²SCAN", "program": "The DFT code and BoltzTraP2 26.3.1", "known_error": "In our tests on 28 metals, its plasma frequencies missed the measured ones by 13% in the median and were mostly too high, most of all in the magnets Fe and FeSn, at 1.7 and 2.6 times the measured."}, "notes": ["BoltzTraP2 interpolated the bands from 820 irreducible k-points. The sums over the Fermi surface are at 300 K, without spin–orbit coupling. The plasma frequency is Drude's, unscreened. All electrons are taken to have one mean free path λ, which isn't calculated. Correlations that make electrons heavier are left out."], "values": {"plasma_frequency_eV": 3.46, "rms_fermi_velocity_1e5_m_per_s": 4.4, "resistivity_times_mean_free_path_1e-16_ohm_m2": 19.8, "lowest_plasma_frequency_eV": 2.51, "highest_plasma_frequency_eV": 4.53, "resistivity_times_mean_free_path_along_best_axis_1e-16_ohm_m2": 12.1, "resistivity_times_mean_free_path_along_worst_axis_1e-16_ohm_m2": 33.0}, "structure": {"cell": {"a": 4.029, "b": 5.92, "c": 8.989}, "sites": [["Ca", "2a", 0, 0, 0], ["La", "2a", 0, 0, 0.3901], ["Rh", "4d", 0, 0.2499, 0.7032], ["Al", "2b", 0, 0.5, 0.1982]], "relaxed_in": "r²SCAN", "starting_structure": "a guess, made by putting other elements into another crystal's structure, and relaxing or resizing it with learned potentials"}, "ground_state": {"method": "r²SCAN", "program": "dft", "energy_above_hull_meV_per_atom": 12, "magnetic_order": "none"}, "notes_on_the_results": {"notes": ["The plasma frequency is 4.53 eV along a, 3.00 along b and 2.51 along c, with a root mean square of 3.46. On their own k-mesh, these sums have 0.51 states per eV and atom at the Fermi level.", "The resistivity times λ is 12.1 × 10⁻¹⁶ Ω m² along a, 25.5 along b and 33.0 along c, with a harmonic mean of 19.8."]}, "run_times": {"this_property": ["r²SCAN single point with band energies, 4 runs (5 atoms, 576 k-points): from 22 s (bands at 136 k-points) to 40 s (bands at 320 k-points) on 4 vCPUs (AMD EPYC), summing to 2.0 min.", "r²SCAN single point with band energies (5 atoms, 576 k-points, bands at 820 k-points): 17 s on 16 vCPUs (AMD EPYC).", "BoltzTraP2, band interpolation and Boltzmann transport, 3 runs (5 atoms, 3 bands): from 4 s (136 irreducible k-points) to 7 s (820 irreducible k-points) on 4 vCPUs (AMD EPYC), summing to 16 s.", "Together these used 14 vCPU-minutes."]}}